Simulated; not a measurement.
{"material": "Pnma Tl₂BeF₄(001) on P31c Si₃N₄(10-10)", "family": "junctions of semiconductors and insulators", "design": {"substrate": "Si3N4 P31c", "film": "Tl2BeF4", "fit": 1}, "method": "One abrupt interface between two stoichiometric slabs in vacuum, at 0 K, with the film strained to the substrate. Indices are on the axes of each space group's standard setting. Each crystal was relaxed beforehand in r²SCAN+rVV10 in VASP. The learned potential PET-MAD ranked its faces and endings, and with D3 chose the arrangement, and but for magnetic metals and some other magnets set the film's thinning and inner displacements and each slab's far face, which DFT holds as they are. r²SCAN+rVV10 in our DFT code (PAW, 480 eV, dipole correction) relaxed up to 6 Å on each side of the interface, and the same atoms of each slab alone, for up to three pairs of endings. The values are those of the pair with the highest work of separation less the cost of its two cuts, which is the potential's less what the bare slabs gain in DFT. Band edges are those of the unstrained bulk crystals in HSE06, plus any spin–orbit shift from r²SCAN in VASP, lined up by the atoms' potentials in each slab's middle, and followed to the interface along any field there.", "check_against_measurements": {"summary": "The valence offsets were compared with published measurements on 103 pairs, whatever face was measured, and the conduction offsets on 40, many of them derived from measured gaps. They were 0.91 and 0.93 eV off (root mean square). Half of the valence offsets were within 0.38 eV, but 19 missed by over 1 eV, and the worst by 3.9 eV. Sorted afterwards, those with a face that is said to be made neutral by a partly filled plane, or with a warning of a field, did no better than predicting no change, and those with a gap of over 6 eV were about 1.2 eV off. The work and the dipole are unchecked. About a fifth of the library was added after this comparison: most of its magnets, ordered alloys and semimetals, every crystal of over 24 atoms, and those with Pr, Nd or a noble gas.", "properties": {"valence offset": {"bar": "missed, with a mean error in a change of 0.92 eV, against a bar of 0.35 and 1.76 for predicting no change", "least_change_taken_as_resolved": "0.95 eV"}, "conduction offset": {"bar": "missed, with a mean error in a change of 0.70 eV, against a bar of 0.35 and 1.42 for predicting no change", "least_change_taken_as_resolved": "0.95 eV"}}}, "warnings": ["Only those faces of Si₃N₄ that have small cells were tried, so it may have one of lower energy.", "Only those faces of Tl₂BeF₄ that have small cells were tried, so it may have one of lower energy.", "Nothing tests how far the two crystals would react in time, or whether this interface could be grown. Other faces, endings or oxygen contents can give very different values."], "caution": "Some of these results are doubtful; see the notes after them.", "substrate": {"formula": "Si3N4", "space_group": "P31c", "lattice_lengths_A": [7.744, 7.744, 5.614], "face": "(10-10)", "cells_in_the_ending": 1, "outer_planes_before_relaxing": "Si, SiN at 0.7 Å, N₄ at 1.2 Å, Si at 1.7 Å (the cut goes through a plane of Si₂, and leaves it partly filled, with Si)", "on_the_relaxed_bare_face": "each element's outermost atom lies at a depth of 0.0 Å for N and 0.4 Å for Si", "hse06_gap_eV": 6.14, "r2scan_rvv10_gap_without_spin_orbit_coupling_eV": 5.31, "spin_orbit_coupling_included": false, "bare_ionisation_energy_eV": 8.05, "bare_electron_affinity_eV": 1.91}, "film": {"formula": "Tl2BeF4", "space_group": "Pnma", "lattice_lengths_A": [7.598, 5.732, 10.187], "face": "(001)", "cells_in_the_ending": 1, "outer_planes_before_relaxing": "Tl, F₂ at 0.4 Å, TlBeF₂ at 1.1 Å, TlBeF₂ at 2.8 Å", "on_the_relaxed_bare_face": "each element's outermost atom lies at a depth of 0.0 Å for Tl, 0.7 Å for F and 1.3 Å for Be", "note": "The lattice lengths are the unstrained crystal's, and the bare levels the strained film's.", "hse06_gap_eV": 5.07, "r2scan_rvv10_gap_without_spin_orbit_coupling_eV": 4.61, "spin_orbit_coupling_included": true, "bare_ionisation_energy_eV": 6.96, "bare_electron_affinity_eV": 1.9}, "fit": "1 cell of Tl₂BeF₄(001) on 1 of Si₃N₄(10-10), with [010] along [0001], in 43.5 Å² and 140 atoms; the film is strained by +1.9% and −2.1% in the plane and +0.1% along its normal", "values": {"valence_offset_eV": -0.43, "conduction_offset_eV": -1.51, "work_of_separation_J_per_m2": 1.66, "shortest_distance_across_A": 1.65, "interface_dipole_eV": -1.52, "alignment": "staggered (type II), with the lower conduction edge in Tl₂BeF₄ and the higher valence edge in Si₃N₄"}, "standard_errors": {}, "definitions": {"valence_offset_eV": "The film's valence edge less the substrate's.", "conduction_offset_eV": "The film's conduction edge less the substrate's.", "work_of_separation_J_per_m2": "The energy to part the interface into two relaxed slabs, with the film still strained.", "shortest_distance_across_A": "The shortest distance between an atom of the substrate and one of the film.", "interface_dipole_eV": "How far joining raises the film's levels against the substrate's, from where a common vacuum level puts them."}, "search": ["the learned potential PET-MAD, with D3's dispersion, relaxed 32 placings of 2 pairs of endings, and has a work of separation of 1.65 J/m² for this one", "Si₃N₄ ends, before relaxing and in one cell of its face, in Si, SiN at 0.7 Å, N₄ at 1.2 Å, Si at 1.7 Å (the cut goes through a plane of Si₂, and leaves it partly filled, with Si)", "Tl₂BeF₄ ends, before relaxing and in one cell of its face, in Tl, F₂ at 0.4 Å, TlBeF₂ at 1.1 Å, TlBeF₂ at 2.8 Å"], "other_endings": ["in the same DFT with Si₃N₄ ending in N₂, Si₂N at 0.5 Å, Si at 1.1 Å, Si at 1.7 Å (the cut goes through a plane of N₄, and leaves it partly filled, with N₂), which ranks 0.84 J/m² behind: valence offset −0.54 eV, conduction offset −1.61 eV, dipole −2.01 eV and work of separation 1.05 J/m², with a bare ionisation energy of 8.44 eV for Si₃N₄ and F–Si nearest across (its joined cell's furthest atom, of F, moved 2.49 Å; less sure, for a rearranged joined cell, a rearranged bare slab, the start of a reaction or of mixing and an unsettled relaxation)"], "bonding": "shortest distance across 1.65 Å (F–Si, the film's atom first); contacts within 1.17 times their covalent radii and 0.7 Å of both atoms' shortest: F–Si 4.6 per nm² at 1.65–1.70 Å, Tl–N 2.3 per nm² at 2.47 Å", "structure": {"cell_A": [[5.614, 0.0, 0.0], [0.0, 7.744, 0.0], [0.0, 0.0, 53.76]], "symbols": "Si Si N N N N N Si Si Si Si N N N N N N Si Si Si Si N N N N N Si Si Si Si N N N N N Si Si Si Si N N N N N N Si Si Si Si N N N N N Si Si Si Si N N N N N Si Si Si Si N N N N N N Si Si Si Si N N N N N Si Si Tl F F Tl F Be F F Be F Tl F F Tl Tl F F Tl F Be F F Be F Tl F F Tl Tl F F Tl F Be F F Be F Tl F F Tl Tl F F Tl F Be F F Be F Tl F F Tl", "substrate_atoms": 84, "positions_from_the_learned_potential_A": [[5.57, 0.75, 6.98], [2.64, 2.34, 7.6], [1.6, 1.05, 7.12], [4.28, 1.63, 7.45], [2.19, 3.83, 7.26], [0.08, 6.88, 7.47], [2.95, 6.31, 7.83], [1.68, 7.31, 8.08], [4.45, 6.42, 8.59], [4.41, 1.58, 9.27], [2.66, 4.72, 8.57], [4.35, 4.86, 9.27], [2.89, 2.3, 9.42], [1.59, 7.73, 9.75], [4.46, 7.7, 9.77], [0.17, 2.43, 9.76], [1.47, 4.97, 9.89], [5.58, 4.11, 10.2], [1.6, 1.61, 10.28], [1.62, 6.41, 10.84], [4.44, 7.4, 11.44], [0.22, 6.51, 11.86], [3.02, 6.5, 11.83], [5.3, 3.87, 11.93], [1.53, 1.69, 12.0], [4.34, 1.16, 12.31], [5.61, 2.3, 12.58], [5.61, 5.22, 12.96], [2.81, 1.35, 13.13], [2.81, 6.17, 13.51], [1.53, 5.03, 13.78], [4.34, 5.56, 14.09], [2.49, 7.74, 14.17], [0.22, 2.66, 14.27], [3.02, 2.63, 14.29], [1.64, 3.56, 14.7], [4.45, 2.56, 15.28], [4.45, 5.5, 15.82], [2.81, 0.22, 15.85], [4.34, 1.03, 16.1], [3.02, 6.32, 16.38], [1.64, 3.87, 16.4], [4.45, 3.87, 16.4], [0.22, 6.32, 16.42], [1.53, 1.03, 16.71], [5.61, 0.22, 16.95], [1.64, 5.5, 16.98], [1.64, 2.56, 17.52], [4.45, 3.56, 18.1], [0.22, 2.63, 18.51], [3.02, 2.66, 18.53], [5.3, 0.0, 18.64], [1.53, 5.56, 18.71], [4.34, 5.03, 19.02], [5.61, 6.17, 19.29], [5.61, 1.35, 19.67], [2.81, 5.22, 19.84], [2.81, 2.3, 20.22], [1.53, 1.16, 20.49], [4.34, 1.69, 20.79], [2.49, 3.88, 20.89], [0.23, 6.51, 20.97], [3.04, 6.49, 20.99], [1.65, 7.42, 21.38], [4.46, 6.43, 22.0], [4.45, 1.65, 22.51], [2.82, 4.11, 22.58], [4.34, 4.94, 22.9], [3.03, 2.46, 23.09], [1.63, 0.0, 23.05], [4.46, 0.03, 23.08], [0.21, 2.5, 23.1], [1.57, 4.88, 23.52], [5.61, 4.12, 23.81], [1.61, 1.63, 23.58], [1.58, 6.46, 24.24], [4.52, 7.37, 24.77], [0.22, 6.5, 25.2], [2.92, 6.85, 25.28], [5.25, 3.76, 25.45], [1.5, 1.61, 25.34], [4.33, 1.06, 25.81], [5.59, 2.21, 25.91], [2.7, 0.63, 26.04], [4.18, 0.12, 46.78], [2.65, 5.86, 46.1], [0.08, 5.84, 46.11], [1.36, 3.22, 45.8], [1.34, 0.24, 45.62], [1.36, 6.44, 45.49], [4.17, 2.6, 45.65], [1.35, 5.97, 43.99], [4.17, 2.25, 44.14], [4.16, 0.7, 43.97], [4.17, 5.53, 43.78], [2.9, 2.88, 43.49], [5.43, 2.88, 43.49], [1.36, 0.62, 42.85], [1.36, 4.4, 41.57], [2.9, 6.74, 41.13], [5.44, 6.74, 41.13], [4.17, 1.69, 40.58], [4.17, 4.61, 40.58], [4.17, 6.15, 40.46], [1.36, 1.97, 40.31], [4.17, 6.59, 38.96], [1.36, 2.41, 38.81], [1.36, 3.95, 38.69], [1.36, 6.87, 38.7], [2.63, 1.83, 38.14], [0.09, 1.83, 38.14], [4.16, 4.16, 37.71], [4.17, 0.29, 36.47], [2.63, 5.7, 36.02], [0.09, 5.7, 36.03], [1.36, 3.0, 35.48], [1.36, 0.08, 35.49], [1.36, 6.29, 35.36], [4.17, 2.72, 35.22], [1.36, 5.84, 33.86], [4.17, 2.27, 33.72], [4.17, 0.74, 33.6], [4.17, 5.56, 33.6], [2.9, 2.86, 33.05], [5.44, 2.86, 33.05], [1.36, 0.42, 32.62], [1.37, 4.32, 31.1], [2.89, 6.49, 31.11], [5.38, 6.51, 31.21], [4.15, 1.51, 30.58], [4.22, 4.63, 29.98], [4.17, 6.14, 30.29], [1.08, 1.27, 29.82], [4.21, 7.04, 29.02], [1.57, 1.71, 28.52], [2.7, 2.64, 28.42], [0.27, 5.58, 27.54], [2.14, 0.41, 27.58], [0.3, 2.23, 27.59], [2.99, 4.29, 26.32]], "relaxed_positions_A": [[5.57, 0.75, 6.98], [2.64, 2.34, 7.6], [1.6, 1.05, 7.12], [4.28, 1.63, 7.45], [2.19, 3.83, 7.26], [0.08, 6.88, 7.47], [2.95, 6.31, 7.83], [1.68, 7.31, 8.08], [4.45, 6.42, 8.59], [4.41, 1.58, 9.27], [2.66, 4.72, 8.57], [4.35, 4.86, 9.27], [2.89, 2.3, 9.42], [1.59, 7.73, 9.75], [4.46, 7.7, 9.77], [0.17, 2.43, 9.76], [1.47, 4.97, 9.89], [5.58, 4.11, 10.2], [1.6, 1.61, 10.28], [1.62, 6.41, 10.84], [4.44, 7.4, 11.44], [0.22, 6.51, 11.86], [3.02, 6.5, 11.83], [5.3, 3.87, 11.93], [1.53, 1.69, 12.0], [4.34, 1.16, 12.31], [5.61, 2.3, 12.58], [5.61, 5.22, 12.96], [2.81, 1.35, 13.13], [2.81, 6.17, 13.51], [1.53, 5.03, 13.78], [4.34, 5.56, 14.09], [2.49, 7.74, 14.17], [0.22, 2.66, 14.27], [3.02, 2.63, 14.29], [1.64, 3.56, 14.7], [4.45, 2.56, 15.28], [4.45, 5.5, 15.82], [2.81, 0.22, 15.85], [4.34, 1.03, 16.1], [3.02, 6.32, 16.38], [1.64, 3.87, 16.4], [4.45, 3.87, 16.4], [0.22, 6.32, 16.42], [1.53, 1.03, 16.71], [5.61, 0.22, 16.95], [1.64, 5.5, 16.98], [1.64, 2.56, 17.52], [4.45, 3.56, 18.1], [0.22, 2.63, 18.51], [3.02, 2.66, 18.53], [5.3, 0.0, 18.64], [1.53, 5.56, 18.71], [4.34, 5.03, 19.02], [5.61, 6.17, 19.29], [5.61, 1.35, 19.67], [2.81, 5.22, 19.84], [2.81, 2.3, 20.22], [1.53, 1.16, 20.49], [4.34, 1.69, 20.79], [2.51, 3.88, 20.89], [0.22, 6.51, 20.97], [3.04, 6.49, 21.0], [1.65, 7.42, 21.39], [4.46, 6.44, 22.01], [4.45, 1.65, 22.53], [2.81, 4.11, 22.58], [4.33, 4.94, 22.91], [3.03, 2.47, 23.1], [1.63, 0.01, 23.06], [4.46, 0.03, 23.1], [0.21, 2.51, 23.12], [1.57, 4.89, 23.52], [5.61, 4.13, 23.83], [1.61, 1.64, 23.6], [1.58, 6.47, 24.26], [4.52, 7.38, 24.79], [0.22, 6.5, 25.22], [2.93, 6.85, 25.3], [5.26, 3.76, 25.47], [1.5, 1.6, 25.36], [4.33, 1.07, 25.84], [5.59, 2.21, 25.95], [2.7, 0.63, 26.08], [4.17, 0.11, 46.71], [2.64, 5.85, 46.03], [0.07, 5.83, 46.04], [1.35, 3.21, 45.73], [1.33, 0.23, 45.55], [1.35, 6.43, 45.42], [4.16, 2.59, 45.58], [1.34, 5.96, 43.92], [4.16, 2.23, 44.08], [4.15, 0.69, 43.9], [4.16, 5.52, 43.71], [2.89, 2.87, 43.42], [5.42, 2.86, 43.42], [1.35, 0.6, 42.78], [1.35, 4.39, 41.5], [2.89, 6.72, 41.06], [5.43, 6.72, 41.06], [4.16, 1.67, 40.51], [4.16, 4.6, 40.52], [4.16, 6.13, 40.4], [1.35, 1.95, 40.24], [4.16, 6.57, 38.89], [1.35, 2.4, 38.74], [1.35, 3.93, 38.62], [1.35, 6.86, 38.63], [2.62, 1.81, 38.07], [0.08, 1.81, 38.07], [4.15, 4.15, 37.64], [4.16, 0.27, 36.41], [2.62, 5.68, 35.96], [0.08, 5.68, 35.96], [1.35, 2.99, 35.42], [1.35, 0.06, 35.42], [1.35, 6.27, 35.29], [4.16, 2.7, 35.15], [1.35, 5.83, 33.79], [4.16, 2.26, 33.65], [4.16, 0.72, 33.53], [4.16, 5.54, 33.53], [2.89, 2.84, 32.99], [5.43, 2.85, 32.98], [1.35, 0.43, 32.58], [1.35, 4.35, 31.13], [2.88, 6.46, 31.09], [5.38, 6.5, 31.13], [4.13, 1.55, 30.55], [4.21, 4.58, 29.99], [4.14, 6.1, 30.25], [1.08, 1.28, 29.84], [4.15, 6.95, 28.95], [1.57, 1.73, 28.55], [2.7, 2.66, 28.44], [0.34, 5.6, 27.63], [2.12, 0.42, 27.61], [0.29, 2.25, 27.62], [3.02, 4.31, 26.34]], "largest_force_eV_per_A": 0.023}, "notes_on_the_results": {"warnings": ["Alone, the slab of Si₃N₄ has states deep in its gap, as a face that isn't fully reconstructed does. Its bare levels, the dipole and the work may therefore be far from a real surface's, and so may the line-up where the crystals hardly bond.", "The joined cell has rearranged, moving an atom of F in Tl₂BeF₄ by 1.9 Å, and another search could end elsewhere.", "The crystals have begun to react or mix, and the values include that. These atoms have lost at least half of their shortest bonds to their own crystal, and are bonded to the other: 1 Tl of Tl₂BeF₄ (from F to N).", "Alone, the slab of Si₃N₄ has rearranged, moving an atom of Si by 2.0 Å. Its bare levels are that slab's, and the work is measured against it."]}, "run_times": ["structure search with the learned potential PET-MAD and D3 (140 atoms): 477 s on 16 vCPUs (AMD EPYC).", "r²SCAN+rVV10 potentials and edges of a bulk crystal in our DFT code, 2 runs (28 atoms): 8 to 10 s each on 16 vCPUs (AMD EPYC).", "HSE06 band edges of a bulk crystal in our DFT code (28 atoms): 12 s on 16 vCPUs (AMD EPYC).", "HSE06 band edges of a bulk crystal in our DFT code (28 atoms): 10 s on 60 vCPUs (AMD EPYC).", "r²SCAN+rVV10 relaxation of a slab in our DFT code, 7 runs (56 to 140 atoms): 48 to 1,076 s each on 16 vCPUs (Intel Xeon).", "r²SCAN+rVV10 single point of a slab in our DFT code, 5 runs (56 to 140 atoms): 34 to 146 s each on 16 vCPUs (AMD EPYC, Intel Xeon)."]}